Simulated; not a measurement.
{"formula": "GdO2", "space_group": "C2/m", "property": "band gap", "method": {"name": "HSE06, without phonons or spin–orbit coupling", "program": "dft"}, "notes": ["HSE06's band edges were sought on its k-mesh, at points where the ground state's bands lie at or near their edges, and where its own levels pointed to a narrower gap. So a place that symmetry doesn't fix is usually taken from those bands, and is only rough.", "HSE06 with spin–orbit coupling isn't set up here for magnets.", "Coordinates of k are in the reciprocal axes of the conventional cell.", "The remaining notes are on the crystal's structure and ground state.", "r²SCAN can choose the wrong magnetic order, or give one to a crystal that really has none."], "values": {"band_gap_eV": 5.5, "gap_type": "indirect", "valence_top_at": "zone-boundary point k = (0.5, 0.5, −0.5)", "conduction_bottom_at": "near k = (1, 0.3, −0.49)", "least_direct_gap_eV": 5.74, "least_direct_gap_at": "near k = (1, 0.3, −0.49)", "band_gap_with_spin_orbit_eV": null}, "structure": {"cell": {"a": 6.587, "b": 3.901, "c": 6.342, "beta": 97.87}, "sites": [["Gd", "4i", 0.1968, 0, 0.2301], ["O", "4i", 0.1508, 0, 0.8576], ["O", "4i", 0.4182, 0, 0.5698]], "relaxed_in": "r²SCAN", "starting_structure": "a guess, made by putting other elements into another crystal's structure, and relaxing or resizing it with learned potentials"}, "ground_state": {"method": "r²SCAN", "program": "dft", "energy_above_hull_meV_per_atom": 0, "band_gap_eV": 3.92, "magnetic_order": "antiferromagnetic"}, "notes_on_the_results": {"on_the_method": {"known_error": "In our tests on crystals other than halides to which it gave 4 to 6 eV, HSE06 missed 14 measured band gaps by 0.4 eV on average, nearly always too narrow, and 28 edges of absorption by as much, either way."}}, "run_times": {"this_property": ["HSE06 single point with band energies (6 atoms, 64 k-points, bands at 10 k-points, spin-polarised): 90 s on 16 vCPUs (AMD EPYC)."]}}